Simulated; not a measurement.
{"series": "Adsorption of the hydrogen halides on a free monolayer of MoS₂, beyond DFT", "what_changes": "the halogen", "about": "These values are gathered from the members' own records, and the series may have further members that aren't given here. A pair of members is compared in the methods that have both. The methods disagree on it if two put it in opposite orders, each by more than any stated margin, and it's otherwise too close to tell if one is within that margin. Signs are counted likewise. A percentage is null where the mean size is within the margin. Agreement between methods doesn't show that they're right.", "quantities": [{"quantity": "adsorption energy, in eV", "methods_and_checks": ["Plane-wave PAW DFT, with one adsorbate in a periodic slab's cell. A learned potential proposed the poses, r²SCAN+rVV10 relaxed the best, and the other functionals took its lowest structure, which they relaxed again on metals and left as it was elsewhere, so another form may be lower in them. Each value is for the lowest structure found in which the adsorbate stays whole, counted from the clean slab and the free adsorbate, and is negative for binding. A member that reacted in every start, or in effect in its lowest structure, is missing. Reactions weren't searched for and no barrier was calculated, so a member with no remark on a lower product may be only metastable too. Members can also differ in their cell, as each one's coverage shows, and unlike surfaces in their slab's thickness and in how fully they're ended. The methods beyond DFT are single points on r²SCAN+rVV10's structures. The RPA takes the whole slab and PBEsol's orbitals, and rSE adds renormalised single excitations. A CCSD(T)-corrected value is RPA+rSE's on the slab, or failing that r²SCAN+rVV10's, plus CCSD(T)'s difference from it on a capped cluster."], "members": [{"member": "HF", "note": "0.7 per nm²; hydrogen-bonded; in r²SCAN+rVV10 its class is unchecked against measurements; in RPA+rSE its class is unchecked against measurements; a value beyond DFT has a doubt", "RPA+rSE": -0.12, "RPA": -0.07, "r²SCAN+rVV10": -0.16, "rev-vdW-DF2": -0.14, "RPBE-D3": -0.14, "HSE06-D3": -0.16, "ωB97M-V": -0.13}, {"member": "HCl", "note": "0.7 per nm²; hydrogen-bonded; in r²SCAN+rVV10 its class is unchecked against measurements; in RPA+rSE its class is unchecked against measurements", "RPA+rSE": -0.14, "RPA": -0.1, "r²SCAN+rVV10": -0.16, "rev-vdW-DF2": -0.16, "RPBE-D3": -0.19, "HSE06-D3": -0.23, "ωB97M-V": -0.16}, {"member": "HBr", "note": "0.7 per nm²; hydrogen-bonded; in r²SCAN+rVV10 its class is unchecked against measurements; in RPA+rSE its class is unchecked against measurements", "RPA+rSE": -0.15, "RPA": -0.12, "r²SCAN+rVV10": -0.17, "rev-vdW-DF2": -0.18, "RPBE-D3": -0.21, "HSE06-D3": -0.28, "ωB97M-V": -0.18}], "agreement": {"margin": 0.05, "all methods": {"on_each_member's_sign": {"agree": 3, "disagree": 0}, "on_each_pair's_order": {"agree": 0, "disagree": 0, "too_close_to_tell": 3}}, "RPA against RPA+rSE": {"on_each_member's_sign": {"agree": 3, "disagree": 0}, "on_each_pair's_order": {"agree": 0, "disagree": 0, "too_close_to_tell": 3}, "mean_difference": 0.04, "mean_absolute_difference_as_percent_of_the_mean_size": 29.3, "mean_absolute_difference_in_changes_between_members_as_percent_of_their_mean_size": null}, "r²SCAN+rVV10 against RPA+rSE": {"on_each_member's_sign": {"agree": 3, "disagree": 0}, "on_each_pair's_order": {"agree": 0, "disagree": 0, "too_close_to_tell": 3}, "mean_difference": -0.0267, "mean_absolute_difference_as_percent_of_the_mean_size": 19.5, "mean_absolute_difference_in_changes_between_members_as_percent_of_their_mean_size": null}, "rev-vdW-DF2 against RPA+rSE": {"on_each_member's_sign": {"agree": 3, "disagree": 0}, "on_each_pair's_order": {"agree": 0, "disagree": 0, "too_close_to_tell": 3}, "mean_difference": -0.0233, "mean_absolute_difference_as_percent_of_the_mean_size": 17.1, "mean_absolute_difference_in_changes_between_members_as_percent_of_their_mean_size": null}, "RPBE-D3 against RPA+rSE": {"on_each_member's_sign": {"agree": 3, "disagree": 0}, "on_each_pair's_order": {"agree": 0, "disagree": 0, "too_close_to_tell": 3}, "mean_difference": -0.0433, "mean_absolute_difference_as_percent_of_the_mean_size": 31.7, "mean_absolute_difference_in_changes_between_members_as_percent_of_their_mean_size": null}, "HSE06-D3 against RPA+rSE": {"on_each_member's_sign": {"agree": 3, "disagree": 0}, "on_each_pair's_order": {"agree": 0, "disagree": 0, "too_close_to_tell": 3}, "mean_difference": -0.0867, "mean_absolute_difference_as_percent_of_the_mean_size": 63.4, "mean_absolute_difference_in_changes_between_members_as_percent_of_their_mean_size": null}, "ωB97M-V against RPA+rSE": {"on_each_member's_sign": {"agree": 3, "disagree": 0}, "on_each_pair's_order": {"agree": 0, "disagree": 0, "too_close_to_tell": 3}, "mean_difference": -0.02, "mean_absolute_difference_as_percent_of_the_mean_size": 14.6, "mean_absolute_difference_in_changes_between_members_as_percent_of_their_mean_size": null}}}]}